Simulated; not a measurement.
{"formula": "Y4MgRh3O12", "space_group": "P-1", "property": "plasma frequency and Fermi velocity", "method": {"name": "r²SCAN", "program": "The DFT code and BoltzTraP2 26.3.1", "known_error": "In our tests on 28 metals, its plasma frequencies missed the measured ones by 13% in the median and were mostly too high, most of all in the magnets Fe and FeSn, at 1.7 and 2.6 times the measured."}, "notes": ["BoltzTraP2 interpolated the bands from 1190 irreducible k-points. The sums over the Fermi surface are at 300 K, without spin–orbit coupling. The plasma frequency is Drude's, unscreened. All electrons are taken to have one mean free path λ, which isn't calculated. Correlations that make electrons heavier are left out.", "These are the figures of the magnetic order that is given, and can change much with that order.", "The remaining notes are on the crystal's structure and ground state.", "Without a U, r²SCAN can turn an insulating oxide or halide with moments into a metal.", "r²SCAN can give a metal moments that are too large, or that the real one lacks, and can choose the wrong order."], "caution": "The crystal's structure or ground state is in some doubt; see the notes after the results.", "structure": {"cell": {"a": 5.251, "b": 5.691, "c": 7.605, "alpha": 89.88, "beta": 90.47, "gamma": 90.66}, "sites": [["Y", "2i", 0.0276, 0.4202, 0.7599], ["Y", "2i", 0.4787, 0.9255, 0.7589], ["Mg", "1a", 0, 0, 0], ["Rh", "1b", 0, 0, 0.5], ["Rh", "1e", 0.5, 0.5, 0], ["Rh", "1h", 0.5, 0.5, 0.5], ["O", "2i", 0.1202, 0.9537, 0.2523], ["O", "2i", 0.1854, 0.6914, 0.9473], ["O", "2i", 0.1871, 0.6953, 0.5679], ["O", "2i", 0.3156, 0.1942, 0.5639], ["O", "2i", 0.3182, 0.1922, 0.9441], ["O", "2i", 0.3741, 0.4518, 0.2494]], "relaxed_in": "r²SCAN", "starting_structure": "a guess, made by putting other elements into another crystal's structure, and relaxing or resizing it with learned potentials"}, "values": {"plasma_frequency_eV": 1.02, "rms_fermi_velocity_1e5_m_per_s": 1.15, "resistivity_times_mean_free_path_1e-16_ohm_m2": 58.8, "lowest_plasma_frequency_eV": 0.6, "highest_plasma_frequency_eV": 1.33, "resistivity_times_mean_free_path_along_best_axis_1e-16_ohm_m2": 39.0, "resistivity_times_mean_free_path_along_worst_axis_1e-16_ohm_m2": 134, "spin_polarisation_of_current_percent": -99}, "ground_state": {"method": "r²SCAN", "program": "dft", "energy_above_hull_meV_per_atom": 10, "magnetic_order": "ferromagnetic", "kind_of_order_is_decided_in_this_method": false}, "notes_on_the_results": {"notes": ["The plasma frequency is 1.33 eV along [110], 1.00 along c and 0.60 at 5° from [1−10], with a root mean square of 1.02.", "The resistivity times λ is 39.0 × 10⁻¹⁶ Ω m² at 5° from [110], 55.8 at 5° from the normal to the ab plane and 134 at 5° from [1−10], with a harmonic mean of 58.8.", "The mean plasma frequency is 0.06 eV for the majority spin and 1.02 eV for the minority spin, which add in squares. In these sums the two spins have 0.00 and 0.34 states per eV and atom. With one relaxation time, the current's spin polarisation is 99%, in favour of the minority spin.", "The remaining notes are on the crystal's structure and ground state.", "The magnetic order is undecided, since the lowest states are too close to rank with confidence.", "The ground state's Fermi level lies about 0.2 eV below a gap of about 0.9 eV, with 1 hole between them for every 20 atoms."]}, "run_times": {"this_property": ["r²SCAN single point with band energies, 7 runs (20 atoms, 400 k-points, spin-polarised): from 57 s (bands at 162 k-points) to 1.7 min (bands at 320 k-points) on 16 vCPUs (AMD EPYC), summing to 10 min.", "BoltzTraP2, band interpolation and Boltzmann transport, 3 runs (20 atoms, 10 bands): from 4 s (162 irreducible k-points) to 10 s (1,190 irreducible k-points) on 4 vCPUs (AMD EPYC), summing to 18 s.", "Together these used 2.8 vCPU-hours."]}}